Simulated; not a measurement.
{"formula": "La4Pd3Au5", "space_group": "Pm", "property": "Bader charges", "method": {"name": "r²SCAN, with Bader's analysis of the density", "program": "our DFT code", "known_error": "In our tests on over 100 crystals, our DFT code's and VASP's mean charges of an element differed by 0.01 e in the median, and by about 0.3 e at most, in perchlorates, where our DFT code's match a calculation with all the electrons."}, "notes": ["Sites are numbered by element in the order of the structure's list, and are given only where an element's atoms differ by 0.05 e or more.", "A Bader charge is not an oxidation state: in a salt it's usually smaller, and in an alloy it also counts how the atoms share the space.", "Our own script averages the atoms' charges, and gives any maximum of the density on a bond between two like atoms of a non-metal or metalloid to those atoms.", "Electrons between the atoms, as in an electride, count as an atom's unless the density has a maximum there.", "The values leave out spin–orbit coupling."], "caution": "The crystal's structure or ground state is in some doubt; see the notes after the results.", "structure": {"cell": {"a": 7.457, "b": 4.208, "c": 8.764, "beta": 89.73}, "sites": [["La", "1a", 0, 0, 0], ["La", "1a", 0.4888, 0, 0.1049], ["La", "1b", 0.1084, 0.5, 0.6067], ["La", "1b", 0.6053, 0.5, 0.5123], ["Pd", "1a", 0.3143, 0, 0.4251], ["Pd", "1a", 0.8146, 0, 0.689], ["Pd", "1b", 0.2882, 0.5, 0.9232], ["Au", "1a", 0.4107, 0, 0.7362], ["Au", "1a", 0.9182, 0, 0.381], ["Au", "1b", 0.195, 0.5, 0.2351], ["Au", "1b", 0.6898, 0.5, 0.8743], ["Au", "1b", 0.7873, 0.5, 0.1923]], "relaxed_in": "r²SCAN", "starting_structure": "a guess, made by putting other elements into another crystal's structure, and relaxing or resizing it with learned potentials"}, "values": {"mean_charges_e": {"La": 1.59, "Pd": -0.78, "Au": -0.8}, "charges_of_unlike_sites_e": {"Au1": -0.82, "Au2": -0.74, "Au3": -0.81, "Au4": -0.78, "Au5": -0.87}, "mean_basin_volumes_Å3": {"La": 21.4, "Pd": 22.1, "Au": 24.6}}, "ground_state": {"method": "r²SCAN", "program": "our DFT code", "energy_above_hull_meV_per_atom": 15, "magnetic_order": "none"}, "notes_on_the_results": {"notes": ["The remaining notes are on the crystal's structure and ground state.", "The crystal's relaxation moved far from the starting structure."]}, "run_times": {"this_property": ["Our DFT code, r²SCAN single point with Bader charges (12 atoms, 320 k-points): 38 s on 16 vCPUs (AMD EPYC)."]}}